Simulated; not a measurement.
{"series": "Thermal ALD from WF6 and SiH4", "what_changes": "the film or its face", "about": "These values are gathered from the members' own records, and the series may have further members that aren't given here. A pair of members is compared in the methods that have both. The methods disagree on it if two put it in opposite orders, each by more than any stated margin, and it's otherwise too close to tell if one is within that margin. Signs are counted likewise. A percentage is null where the mean size is within the margin. Agreement between methods doesn't show that they're right.", "quantities": [{"quantity": "the lowest temperature at which the film grows, limited or not, in K", "methods_and_checks": ["Our own mean-field simulations of thermal ALD on one face of the film, every 25 °C from 50 to 650 °C, with rate constants from plane-wave DFT: rev-vdW-DF2's structures and vibrations, and each functional's single points. Doses are 10 Pa of the precursor for 2 s and 100 Pa of each co-reactant for 10 s. optB88-vdW is close kin to rev-vdW-DF2, and RPBE has no dispersion, which can give a molecule a false barrier to landing. The model has only the film's own surface and buries free carbon only where a quantity says so, so it can miss the decomposition that ends a real window. It assumes that by-products never return, so that an uphill cycle can run, that a dose of Si or B limits itself, and that just one layer of a compound film can react in a cycle, and mixes freely. It also assumes that H and a co-reactant's own species don't crowd the precursor's, though in DFT's layers they do. Many windows rest on that, so a note gives rev-vdW-DF2's value with shared crowding where it differs. Each cycle has its own list of steps, whose choice can change a carbon-bearing precursor's growth hundreds of times, and decide whether there is any. A full layer can jam, since a step's products need their whole size in it, which can give a false lack of growth. Growth can be very sensitive to those sizes: making one residue 7% smaller cut one cycle's a hundredfold, and giving fragments that differ only in H their own sizes, in place of one, moved some onsets by over 200 K, in several functionals alike. Growth counts as the film's where it's near its composition, the precursor doesn't go on depositing with its residues, and no one foreign solid stays favoured, with over one atom a nm² of its foreign elements on the face, through all the doses (in unlimited growth, the precursor's) of the last cycle, or of most of the last ones where they swing. One usually is after some dose, so a real film may be impure. Growth doesn't count as self-limited where a longer dose of the precursor, or of a co-reactant with Al or Zn, was found to raise the deposit steeply, to several layers. All four functionals put every checked deposition from a halide, a carbonyl or RuO4 too far uphill, by about half of its enthalpy's mean size, so a lack of growth, or etching, may be false even where they agree. This model missed our pass mark against published processes (70% of each outcome right, and temperatures within 50 K, better than guessing their median and 75% in order). So did an earlier version, whose cases guided its changes. It ran at its own doses, on flat faces, and is fitted to no case, but wasn't built blind to any. Growth counted, self-limited or not, at any temperature that the paper tried, unless one foreign solid stayed favoured. The figures are rev-vdW-DF2's. Its new cases are too few for a pass. Of 6 processes that grew the metal, it grew it in 3, but all of those are just old cases with one more dose. In 6 that grew an oxide or a nitride, it grew no metal, but nothing else either. For 7 precursors, its temperatures of decomposition were a mean 219 K from the published ones (42% of the absolute temperature; +162 K with its sign), or 120 K (23%; +40 K) if their carbon can become graphite, against 85 K for guessing their median. Many of the published ones are only upper bounds, and one is disputed. On the old cases, which are no test of the changes, it grew the metal in 19 of the 24 that did (RPBE in 4, and rev-vdW-DF2 in 2 if every adsorbate crowds every other), and wrongly in 3 of the 11 that didn't. It was off by 78 K (16%; +58 K) in 18 lowest reported temperatures of growth, against 47 K for guessing, and by 267 K (50%; +255 K) in 8 of decomposition, or 126 K (24%; +37 K) with graphite, against 86 K. Temperatures outside 50 to 650 °C count as those ends, and without graphite 9 of the 15 precursors didn't decompose below 650 °C. Most of the processes that grew the metal burn the ligands of Ru, Rh or Ir, and none confirms the model's growth from a chloride, or of a silicide or an aluminide. The model also missed our pass mark on published processes for Co, Cu, Ni, Pt, W and four nitrides, with no silicide or aluminide among them. They were listed beforehand, but the model was then changed after runs on closely related cycles, and a few weren't calculated. In rev-vdW-DF2 it grew the metal in 13 of 15 that did (7 if every adsorbate crowds every other, and 4 in RPBE), though two of those were only a Cu precursor's own decomposition. The count stayed at 13 until more of nitrogen's steps were added, which made it 14, but that came after these results had been seen, so the gain is no test. It grew the metal in just 2 of 12 more that had been set aside as poorer tests. It grew a conducting nitride in 2 of 10 that did, and only from 450 °C. Of 28 that gave an oxide, another nitride or nothing, it wrongly grew the conductor in 11 (4 with that crowding), and nothing in 14. With O₂ or O₃ as the only co-reactant, all 12 processes of Co, Cu, Ni and W really gave oxides, but it gave the metal in 7. It was off by a mean 122 K (23% of the absolute temperature; +89 K with its sign) in 11 lowest reported temperatures of growth, most of all on the nitrides, against 79 K for guessing their median. In 11 temperatures of decomposition, many only bounds and none on Cu or Ni, it was off by 264 K (51%; +264 K), or 135 K (26%; +84 K) with graphite, against 66 K. Those figures count as 650 °C the 2 that didn't grow below that, and the 7 that didn't decompose (1 with graphite)."], "members": [{"member": "W(110)", "note": "With shared crowding, none. The cycles already deposit from 348 K in rev-vdW-DF2 (solid WSi2), 373 K in r²SCAN+rVV10 (solid WSi2), 323 K in optB88-vdW (solid WSi2) and 373 K in RPBE (solid WSi2), and only the favouring of that solid keeps this from counting. How much of it would form wasn't calculated. At 275 °C rev-vdW-DF2 favours solid WSi2 after SiH4, by 0.74 eV an atom. The model keeps such atoms on top, for another dose to remove, so a real film may be less pure, or that solid. ", "rev-vdW-DF2": 398.0, "r²SCAN+rVV10": 473.0, "optB88-vdW": 398.0, "RPBE": 423.0}, {"member": "tetragonal WSi₂(112)", "note": "With shared crowding, none. In rev-vdW-DF2 at 300 to 400 °C a dose converts or removes nearly all of the main solid in the one layer within reach, so with a deeper reach it might go on. Near or below the simulated amounts of F* and Si*, DFT's layers rebuild the face or react, so their saturation is unsure, and a real face may go on reacting.", "rev-vdW-DF2": 598.0, "r²SCAN+rVV10": 623.0, "optB88-vdW": 623.0, "RPBE": 898.0}], "agreement": {"margin": 25.0, "all methods but RPBE": {"on_each_member's_sign": {"agree": 2, "disagree": 0}, "on_each_pair's_order": {"agree": 1, "disagree": 0}}, "all methods": {"on_each_member's_sign": {"agree": 2, "disagree": 0}, "on_each_pair's_order": {"agree": 1, "disagree": 0}}, "r²SCAN+rVV10 against rev-vdW-DF2": {"on_each_member's_sign": {"agree": 2, "disagree": 0}, "on_each_pair's_order": {"agree": 1, "disagree": 0}, "mean_difference": 50.0, "mean_absolute_difference_as_percent_of_the_mean_size": 10.0, "mean_absolute_difference_in_changes_between_members_as_percent_of_their_mean_size": 25.0}, "optB88-vdW against rev-vdW-DF2": {"on_each_member's_sign": {"agree": 2, "disagree": 0}, "on_each_pair's_order": {"agree": 1, "disagree": 0}, "mean_difference": 12.5, "mean_absolute_difference_as_percent_of_the_mean_size": 2.5, "mean_absolute_difference_in_changes_between_members_as_percent_of_their_mean_size": 12.5}, "RPBE against rev-vdW-DF2": {"on_each_member's_sign": {"agree": 2, "disagree": 0}, "on_each_pair's_order": {"agree": 1, "disagree": 0}, "mean_difference": 162.0, "mean_absolute_difference_as_percent_of_the_mean_size": 32.6, "mean_absolute_difference_in_changes_between_members_as_percent_of_their_mean_size": 137.5}}}, {"quantity": "the width of the film's window of self-limited growth up to 400 °C, in K (25 for each temperature in it)", "methods_and_checks": ["Our own mean-field simulations of thermal ALD on one face of the film, every 25 °C from 50 to 650 °C, with rate constants from plane-wave DFT: rev-vdW-DF2's structures and vibrations, and each functional's single points. Doses are 10 Pa of the precursor for 2 s and 100 Pa of each co-reactant for 10 s. optB88-vdW is close kin to rev-vdW-DF2, and RPBE has no dispersion, which can give a molecule a false barrier to landing. The model has only the film's own surface and buries free carbon only where a quantity says so, so it can miss the decomposition that ends a real window. It assumes that by-products never return, so that an uphill cycle can run, that a dose of Si or B limits itself, and that just one layer of a compound film can react in a cycle, and mixes freely. It also assumes that H and a co-reactant's own species don't crowd the precursor's, though in DFT's layers they do. Many windows rest on that, so a note gives rev-vdW-DF2's value with shared crowding where it differs. Each cycle has its own list of steps, whose choice can change a carbon-bearing precursor's growth hundreds of times, and decide whether there is any. A full layer can jam, since a step's products need their whole size in it, which can give a false lack of growth. Growth can be very sensitive to those sizes: making one residue 7% smaller cut one cycle's a hundredfold, and giving fragments that differ only in H their own sizes, in place of one, moved some onsets by over 200 K, in several functionals alike. Growth counts as the film's where it's near its composition, the precursor doesn't go on depositing with its residues, and no one foreign solid stays favoured, with over one atom a nm² of its foreign elements on the face, through all the doses (in unlimited growth, the precursor's) of the last cycle, or of most of the last ones where they swing. One usually is after some dose, so a real film may be impure. Growth doesn't count as self-limited where a longer dose of the precursor, or of a co-reactant with Al or Zn, was found to raise the deposit steeply, to several layers. All four functionals put every checked deposition from a halide, a carbonyl or RuO4 too far uphill, by about half of its enthalpy's mean size, so a lack of growth, or etching, may be false even where they agree. This model missed our pass mark against published processes (70% of each outcome right, and temperatures within 50 K, better than guessing their median and 75% in order). So did an earlier version, whose cases guided its changes. It ran at its own doses, on flat faces, and is fitted to no case, but wasn't built blind to any. Growth counted, self-limited or not, at any temperature that the paper tried, unless one foreign solid stayed favoured. The figures are rev-vdW-DF2's. Its new cases are too few for a pass. Of 6 processes that grew the metal, it grew it in 3, but all of those are just old cases with one more dose. In 6 that grew an oxide or a nitride, it grew no metal, but nothing else either. For 7 precursors, its temperatures of decomposition were a mean 219 K from the published ones (42% of the absolute temperature; +162 K with its sign), or 120 K (23%; +40 K) if their carbon can become graphite, against 85 K for guessing their median. Many of the published ones are only upper bounds, and one is disputed. On the old cases, which are no test of the changes, it grew the metal in 19 of the 24 that did (RPBE in 4, and rev-vdW-DF2 in 2 if every adsorbate crowds every other), and wrongly in 3 of the 11 that didn't. It was off by 78 K (16%; +58 K) in 18 lowest reported temperatures of growth, against 47 K for guessing, and by 267 K (50%; +255 K) in 8 of decomposition, or 126 K (24%; +37 K) with graphite, against 86 K. Temperatures outside 50 to 650 °C count as those ends, and without graphite 9 of the 15 precursors didn't decompose below 650 °C. Most of the processes that grew the metal burn the ligands of Ru, Rh or Ir, and none confirms the model's growth from a chloride, or of a silicide or an aluminide. The model also missed our pass mark on published processes for Co, Cu, Ni, Pt, W and four nitrides, with no silicide or aluminide among them. They were listed beforehand, but the model was then changed after runs on closely related cycles, and a few weren't calculated. In rev-vdW-DF2 it grew the metal in 13 of 15 that did (7 if every adsorbate crowds every other, and 4 in RPBE), though two of those were only a Cu precursor's own decomposition. The count stayed at 13 until more of nitrogen's steps were added, which made it 14, but that came after these results had been seen, so the gain is no test. It grew the metal in just 2 of 12 more that had been set aside as poorer tests. It grew a conducting nitride in 2 of 10 that did, and only from 450 °C. Of 28 that gave an oxide, another nitride or nothing, it wrongly grew the conductor in 11 (4 with that crowding), and nothing in 14. With O₂ or O₃ as the only co-reactant, all 12 processes of Co, Cu, Ni and W really gave oxides, but it gave the metal in 7. It was off by a mean 122 K (23% of the absolute temperature; +89 K with its sign) in 11 lowest reported temperatures of growth, most of all on the nitrides, against 79 K for guessing their median. In 11 temperatures of decomposition, many only bounds and none on Cu or Ni, it was off by 264 K (51%; +264 K), or 135 K (26%; +84 K) with graphite, against 66 K. Those figures count as 650 °C the 2 that didn't grow below that, and the 7 that didn't decompose (1 with graphite)."], "members": [{"member": "W(110)", "note": "With shared crowding, 0 K. At 275 °C rev-vdW-DF2 favours solid WSi2 after SiH4, by 0.74 eV an atom. The model keeps such atoms on top, for another dose to remove, so a real film may be less pure, or that solid. ", "rev-vdW-DF2": 300.0, "r²SCAN+rVV10": 225.0, "optB88-vdW": 300.0, "RPBE": 275.0}, {"member": "tetragonal WSi₂(112)", "note": "With shared crowding, 0 K. In rev-vdW-DF2 at 300 to 400 °C a dose converts or removes nearly all of the main solid in the one layer within reach, so with a deeper reach it might go on. Near or below the simulated amounts of F* and Si*, DFT's layers rebuild the face or react, so their saturation is unsure, and a real face may go on reacting.", "rev-vdW-DF2": 100.0, "RPBE": 0.0}]}]}